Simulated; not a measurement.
{"reaction": "Co(CH2CHCH2)(CO)2 + SiH4 → CoH(CH2CHCH2)(SiH3)(CO)2", "what": "Oxidative addition in the gas: the metal inserts into the Si–H bond of SiH4.", "abbreviations": {"CH2CHCH2": "allyl"}, "about": "One reaction of two uncharged molecules in the gas. The first is a precursor for atomic layer or chemical vapour deposition, a fragment of one or the product of its earlier exchanges, and the other a co-reactant, etchant, by-product or radical that it may meet. Such reactions run where doses overlap, and are only analogues of those on a surface. The reaction was listed by rule, so the same pair may react faster in another way, and its molecules may never have been made. Each is taken as a monomer, though some, such as BH3 and many of Al's, dimerise. Formulas show which atoms are joined, and no multiple bonds.", "method": {"program": "PySCF 2.15.1, in Gaussian basis sets with density fitting. Elements beyond Kr have scalar-relativistic core potentials, and lighter ones no relativity.", "search": "The learned potential OrbMol-v2 searched each molecule's shapes, conformers and spins. It sought the path from random guesses with the bonds half made, and by drawing the free molecules together, and followed each saddle down on both sides. Isomers of one complex are taken to interconvert freely.", "structures": "The lowest few forms of each molecule and the lowest path's saddles were relaxed in ωB97X-D3(BJ), in def2-TZVP with def2-SVP on C and H. So were that path's intermediates, and the reactants' complex and the deepest one where the potential binds them by over 34 kJ/mol, in one whole spin. That functional also gave the harmonic vibrations (by finite differences), the dipoles, the Mayer bond orders and the Hirshfeld charges, whose free atoms are spherical, spin-restricted Hartree–Fock ones.", "energies": "Single points on those structures in def2-TZVPD, with no counterpoise correction. ωB97M-V is the main method, and each molecule has the spin that is lowest in it. Open shells are unrestricted, and so is a singlet saddle, pair's complex or molecule with a partly filled d shell, where ωB97X-D3(BJ) finds that lower. Those states were tested for stability only in that functional, from which the others start. The d⁰ molecules of Cr, Ru and Os were tested too, unless a doubt says otherwise, but are taken as open shells only where all four functionals prefer that by 8 kJ/mol or more, since exact exchange favours it. Other singlet molecules are restricted and untested. r²SCAN has no exact exchange, and usually puts barriers too low. Spin–orbit coupling is left out, but for the levels of free O, OH and halogen atoms, which are from separate first-order PBE0 runs in our DFT code.", "CCSD(T)": "On restricted Hartree–Fock orbitals with a frozen core, in def2-TZVPP, plus MP2's change on going to def2-QZVPP. It isn't extrapolated to a complete basis. Transition metals' outer s and p shells, and the d shells of Ga to Br and In to I, are correlated in these valence bases with no counterpoise correction, which overbinds their saddles and complexes (by up to 26 kJ/mol, or 39%, in a few tests in MP2).", "thermal_terms": "Ideal gases at 1 bar, of rigid rotors with unscaled harmonic vibrations, each in one conformer. The entropy of modes under about 100 cm⁻¹ is damped by Grimme's formula. All the methods share these terms.", "rates": "Transition-state theory from the free reactants over each saddle, with Eckart's tunnelling. That is in series with their meeting, as hard spheres 5 Å across, and with the products' parting, by detailed balance with such a meeting (or for a single product, with its falling apart at kT/h). They're forward rates, in the limit of high pressure, with any complex in a steady state. An error of 10 kJ/mol changes one eightfold at 300 °C. The shared entropies' error can be tenfold too, and isn't in the spread."}, "known_errors": ["Against measurements on small molecules, ωB97M-V missed three of our five marks. Its reaction enthalpies are off by 7 kJ/mol on average (8%) in 27 cases with no transition metal, which passed, and by 20 (24%) in 14 with one, which missed. Its 16 rates of abstraction are off threefold on average, which passed. Its 12 other rates are off twentyfold, and their changes between like cases by 106%, which missed. The worst are its only two of transition metals: Ti(NMe2)4 with NH3 is ten million times too slow, for no known reason, and Fe(CO)4 with H2, which changes spin, 20,000 times too fast. Its 20 activation energies are off by 7 kJ/mol (42%), which missed. In that order CCSD(T), which lacks that Ti case, is off by 6%, 16%, elevenfold, eightfold and 21%. Four more cases have no calculated rate. Nearly all the rates are of silanes and germanes, and none is of Mo, W, Ru, Rh or Ir, nor of an exchange between centres, a silylation, an addition to an oxo or a transfer of O.", "In 47 random cases with a rate, most of them small, a separate search from other random starts gave one over ten times higher in 1 (2%), by 300,000 times, and over ten times lower in 2.", "DFT refines only the potential's lowest saddle for a stage, unless that fails. "], "molecules": {"Co(CH2CHCH2)(CO)2": {"spin": "singlet", "charges_e": ["Co -0.01"], "dipole_D": 2.02, "symmetry_number": 1}, "SiH4": {"spin": "singlet", "reacting_bonds": ["Si–H 1.48 Å, order 0.96"], "charges_e": ["Si +0.29"], "dipole_D": 0.0, "symmetry_number": 12}, "CoH(CH2CHCH2)(SiH3)(CO)2": {"spin": "singlet", "reacting_bonds": ["Co–Si 2.26 Å, order 0.70", "Co–H 1.50 Å, order 0.57"], "charges_e": ["Co -0.04"], "dipole_D": 2.62, "symmetry_number": 1}}, "the_parted_bond_in_the_product": "Si–H 1.87 Å, order 0.31", "reaction_enthalpy_at_298_K_kJ_mol": {"ωB97M-V": -29.8, "PW6B95-D3(BJ)": -17.1, "PBE0-D3(BJ)": -31.1, "r²SCAN-D4": -43.5, "CCSD(T)": -41.7, "range": "26.4 kJ/mol, 81% of their mean size", "signs": "agree"}, "of_which_zero_point_kJ_mol": 11.0, "reaction_entropy_at_298_K_J_mol_K": -147.3, "ωB97M-V_reaction_free_energy_at_1_bar_kJ_mol": {"100 °C": 25.3, "200 °C": 40.2, "300 °C": 55.0, "400 °C": 69.6}, "paths": [{"whole_spin": "singlet", "tries": 80, "path": "The lowest found. A lower one may exist.", "stages": [{"saddle_between": "an intermediate with both the old and the new bonds and the product, by descents in DFT", "imaginary_mode_cm-1": "130i", "enthalpy_over_the_free_reactants_at_298_K_kJ_mol": {"ωB97M-V": -11.2, "PW6B95-D3(BJ)": -1.0, "PBE0-D3(BJ)": -14.1, "r²SCAN-D4": -28.5, "CCSD(T)": -29.5, "range": "28.5 kJ/mol, 169% of their mean size", "signs": "too near zero to tell"}, "of_which_zero_point_kJ_mol": 9.3, "entropy_at_298_K_J_mol_K": -156.6, "parting": ["Si–H 1.72 Å, order 0.45"], "forming": ["Co–Si 2.34 Å, order 0.63", "Co–H 1.51 Å, order 0.47"], "charge_on_the_first_reactants_atoms_e": 0.07, "structure_Å": "Co 0.00 0.00 0.00; C -1.17 -1.06 -1.37; H -0.94 -0.63 -2.35; H -1.20 -2.16 -1.34; C -1.93 -0.34 -0.44; H -2.48 -0.86 0.35; C -1.72 1.06 -0.36; H -2.19 1.62 0.45; H -1.56 1.63 -1.28; C 1.21 -1.29 -0.11; O 1.98 -2.13 -0.22; C -0.16 0.07 1.81; O -0.24 0.16 2.94; Si 1.19 1.13 -1.67; H 1.19 0.16 -2.80; H 0.84 1.26 0.01; H 0.51 2.35 -2.18; H 2.62 1.48 -1.47"}]}], "rates": {"°C": [100, 200, 300, 400], "log10_rate_constant_cm3_per_molecule_and_s": {"ωB97M-V": [-13.0, -13.2, -13.2, -13.2], "PW6B95-D3(BJ)": [-14.5, -14.3, -14.2, -14.0], "PBE0-D3(BJ)": [-12.6, -12.9, -13.0, -13.0], "r²SCAN-D4": [-10.6, -11.3, -11.7, -11.9], "CCSD(T)": [-10.5, -11.2, -11.6, -11.8], "range": [4.0, 3.1, 2.6, 2.2]}, "ωB97M-V_log10_chance_per_collision": [-3.7, -3.9, -4.0, -4.0], "ωB97M-V_limited_at_300_°C_by": "a saddle", "ωB97M-V_tunnelling_factor_at_the_highest_saddle": [1.0, 1.0, 1.0, 1.0]}, "doubts": ["A single product has to lose its energy in collisions, so at a reactor's low pressure the rate can be far lower, or the product may fall apart in another way.", "Some of these results are doubtful; see the notes after them."], "notes_on_the_results": {"doubts": ["CCSD(T) is unsure for Co(CH2CHCH2)(CO)2, whose T1 diagnostic is 0.052.", "CCSD(T) is unsure for CoH(CH2CHCH2)(SiH3)(CO)2, whose T1 diagnostic is 0.050.", "CCSD(T) is unsure for the singlet saddle, whose T1 diagnostic is 0.053.", "In DFT the singlet path stops at an intermediate, and the rest of the way wasn't followed, so a higher saddle may have been missed.", "Its highest saddle lies below the free reactants in electronic energy, where transition-state theory overstates the rate.", "In the product the parted bond is only 0.39 Å longer than it was, so some of it remains, as a bridge or as in a σ complex."]}, "run_times": ["search over shapes, conformers and spins, with the learned potential OrbMol-v2, 3 runs (5 to 18 atoms): 13 to 109 s each on 4 vCPUs (AMD EPYC, Intel Xeon).", "ωB97X-D3(BJ) relaxations and vibrations, and single points in four functionals, in PySCF, 2 runs (13 to 18 atoms): 1,079 to 3,096 s each on 8 vCPUs (AMD EPYC).", "ωB97X-D3(BJ) relaxations and vibrations, and single points in four functionals, in PySCF (5 atoms): 24 s on 4 vCPUs (AMD EPYC).", "search for a reaction's path, with the learned potential OrbMol-v2 (18 atoms): 599 s on 16 vCPUs (AMD EPYC).", "ωB97X-D3(BJ) single points along a path, and a saddle search from its top, in PySCF (18 atoms): 7,154 s on 8 vCPUs (AMD EPYC).", "CCSD(T) in a triple-zeta basis, and MP2 in that and a quadruple-zeta one, in PySCF, 2 runs (18 atoms): 4,909 to 5,871 s each on 32 vCPUs (AMD EPYC).", "CCSD(T) in a triple-zeta basis, and MP2 in that and a quadruple-zeta one, in PySCF (13 atoms): 3,425 s on 16 vCPUs (AMD EPYC).", "CCSD(T) in a triple-zeta basis, and MP2 in that and a quadruple-zeta one, in PySCF (5 atoms): 38 s on 4 vCPUs (AMD EPYC).", "ωB97X-D3(BJ) relaxations and vibrations, and single points in four functionals, in PySCF (18 atoms): 1,146 s on 16 vCPUs (AMD EPYC)."]}